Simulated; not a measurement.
{"property": "segregation of a dopant, solute or vacancy to a planar fault", "host": "GaN", "host_structure": "wurtzite", "fault": "inversion domain boundary of the type IDB* on (1 0 -1 0)", "guest": "Cd on a site of Ga, at a charge of −1", "series": ["Guests on sites of Ga at the inversion domain boundary of the type IDB* on (1 0 -1 0) in wurtzite GaN"], "definition": "A segregation energy is that of the cell with the guest at a site, less that with it at the reference, 7.4 Å from the fault's middle. A negative one means that the fault binds the guest. The two elements change places across the boundary, and one side is shifted by c/2, so that as built no like atoms bond. The cell has a uniform background of opposite charge, and no free carriers. The record is for this charge alone, which needn't be the stable one.", "method": "r²SCAN, with plane waves and PAW, in a fixed periodic cell of 288 sites, in which the faults lie 17 Å apart and the guest 9.6 Å from its images. The learned potential PET-MAD, which knows no charge, relaxed 24 starts, with the guest or its neighbours pushed off each site. r²SCAN relaxed every atom, from each ideal site, shaken and without symmetry. The plane waves faded out smoothly about a cutoff of 510 eV, with Gaussian smearing of 0.01 eV, and energies are taken to zero width. The k-mesh was 2×2×1, shifted off Γ. The DFT code's search for lower electronic states ran on each final structure, and included magnetic ones. HSE06 and PBEsol repeated the main sites as single points on r²SCAN's structures, at 480 and 480 eV. The structures were scaled by 1.000 for PBEsol, which brings the pure host to that functional's own volume. There is no spin–orbit coupling, and no vibration or temperature. Neighbours are listed out to 2.37 Å, or to 1.22 times the nearest one's distance if that is more.", "known_errors": "No segregation energy has been checked against a measurement. Wider or longer cells moved ten guests' energies by 0.003 eV (3%) on average, and at most by 0.019. A search with about three times the starts, and harder shakes, changed one of 32 cases drawn at random by over 0.01 eV: an interstitial H, by 0.08. None of those guests had a lone pair.", "segregation_energy_on_the_site_nearest_the_fault's_middle_eV": {"r2SCAN": -0.061, "HSE06": -0.051, "PBEsol": -0.059}, "agreement": "The methods agree on the sign. They span 0.01, or 18% of their mean size.", "sites": [{"height_ang": -0.98, "segregation_energy_eV": {"r2SCAN": -0.061, "HSE06": -0.051, "PBEsol": -0.059}, "r2SCAN": {"without_the_guest": {"neighbours_ang": "2 N at 1.928, 1 N at 1.948, 1 N at 1.982", "bader_charge_e": 1.67}, "neighbours_ang": "2 N at 2.144, 1 N at 2.175, 1 N at 2.310", "move_off_the_site_ang": 0.1, "bader_charge_e": 1.0, "gap_on_a_mesh_that_misses_the_band_edges_eV": 2.62}}, {"height_ang": -1.85, "segregation_energy_eV": {"r2SCAN": 0.224, "HSE06": 0.222, "PBEsol": 0.211}, "r2SCAN": {"without_the_guest": {"neighbours_ang": "2 N at 1.925, 1 N at 1.945, 1 N at 1.955", "bader_charge_e": 1.68}, "neighbours_ang": "2 N at 2.148, 1 N at 2.172, 1 N at 2.197", "move_off_the_site_ang": 0.02, "bader_charge_e": 1.02, "gap_on_a_mesh_that_misses_the_band_edges_eV": 2.61}}, {"height_ang": -3.71, "segregation_energy_eV": {"r2SCAN": -0.05}, "r2SCAN": {"without_the_guest": {"neighbours_ang": "2 N at 1.944, 2 N at 1.952", "bader_charge_e": 1.67}, "neighbours_ang": "3 N at 2.176, 1 N at 2.197", "move_off_the_site_ang": 0.03, "bader_charge_e": 1.01, "gap_on_a_mesh_that_misses_the_band_edges_eV": 2.66}}, {"height_ang": -4.61, "segregation_energy_eV": {"r2SCAN": 0.019}, "r2SCAN": {"without_the_guest": {"neighbours_ang": "3 N at 1.945, 1 N at 1.955", "bader_charge_e": 1.67}, "neighbours_ang": "2 N at 2.174, 2 N at 2.183", "move_off_the_site_ang": 0.02, "bader_charge_e": 1.0, "gap_on_a_mesh_that_misses_the_band_edges_eV": 2.63}}, {"height_ang": -6.46, "segregation_energy_eV": {"r2SCAN": -0.01}, "r2SCAN": {"without_the_guest": {"neighbours_ang": "3 N at 1.946, 1 N at 1.953", "bader_charge_e": 1.67}, "neighbours_ang": "2 N at 2.175, 1 N at 2.180, 1 N at 2.186", "move_off_the_site_ang": 0.01, "bader_charge_e": 1.0, "gap_on_a_mesh_that_misses_the_band_edges_eV": 2.65}}, {"height_ang": -7.37, "role": "the reference", "stands_at_eV": 0.0, "r2SCAN": {"without_the_guest": {"neighbours_ang": "3 N at 1.945, 1 N at 1.954", "bader_charge_e": 1.67}, "neighbours_ang": "2 N at 2.175, 2 N at 2.182", "move_off_the_site_ang": 0.01, "bader_charge_e": 1.0, "gap_on_a_mesh_that_misses_the_band_edges_eV": 2.65}}], "clean_fault_r2SCAN": {"energy_mJ_per_m2": 323, "expansion_along_the_normal_ang": 0.044, "volume_for_each_site_ang3": 11.41}, "perfect_crystal_r2SCAN": {"space_group": "P6_3mc (186)", "unstrained_cell_to_which_the_indices_refer": {"a_ang": 3.184, "b_ang": 3.184, "c_ang": 5.184, "alpha": 90.0, "beta": 90.0, "gamma": 120.0}, "bulk_modulus_at_fixed_shape_and_sites_GPa": 197, "unstrained_gap_eV": 2.37}, "structures_r2SCAN": {"about": "The atoms are those nearest the guest, in Å from it, with z along the fault's normal.", "cell_ang": [[9.551, 0.0, 0.0], [0.0, 10.369, 0.0], [0.0, 0.0, 33.174]], "at_a_height_of_-0.98_ang": ["Cd 0.000 0.000 0.000", "N -1.776 0.618 -1.030", "N 1.776 0.618 -1.030", "N 0.000 -0.111 2.172", "N 0.000 -2.309 0.076", "Ga 0.000 -2.036 1.968", "N 0.000 3.113 -0.033", "Ga -1.617 2.506 -0.919", "Ga 1.617 2.506 -0.919", "Ga 3.194 -0.092 -0.023", "Ga -3.194 -0.092 -0.023", "Ga -1.616 -0.105 -2.768", "Ga 1.616 -0.105 -2.768", "Ga -1.585 -2.717 -0.868", "Ga 1.585 -2.717 -0.868", "Ga -1.600 0.579 2.863", "Ga 1.600 0.579 2.863"], "at_the_reference": ["Cd 0.000 0.000 0.000", "N 1.764 0.723 1.047", "N -1.764 0.723 1.047", "N 0.000 -2.180 0.009", "N 0.000 0.725 -2.060", "Ga -3.189 0.013 0.027", "Ga 3.189 0.013 0.027", "Ga 0.000 -2.618 -1.836", "Ga -1.594 0.013 -2.781", "Ga 1.594 0.013 -2.781", "Ga 0.000 2.616 -1.855", "Ga 1.596 -2.621 0.933", "Ga -1.596 -2.621 0.933", "Ga 1.611 2.614 0.943", "Ga -1.610 2.614 0.943", "Ga 1.615 0.015 2.792", "Ga -1.615 0.015 2.792", "N 0.000 3.230 0.009"]}, "run_times": ["r²SCAN relaxation of the perfect crystal, in the DFT code (4 atoms): 12 s on 8 vCPUs (AMD EPYC).", "a search of a boundary's structures on the learned potential PET-MAD (48 atoms): 48 s on 16 vCPUs (AMD EPYC).", "r²SCAN relaxation of a fault, with single points of it and of the perfect crystal, in the DFT code (48 atoms): 442 s on 16 vCPUs (AMD EPYC).", "a search of a guest's sites and forms on the learned potential PET-MAD (288 atoms): 189 s on 16 vCPUs (AMD EPYC).", "r²SCAN runs of the wide cell without a guest, in the DFT code, 2 runs (288 atoms): 22 to 311 s each on 16 vCPUs (AMD EPYC).", "r²SCAN relaxation and single point of a guest at one site, in the DFT code, 6 runs (288 atoms): 565 to 1,770 s each on 16 vCPUs (AMD EPYC, Intel Xeon).", "HSE06 single points on r²SCAN's structures, in the DFT code (288 atoms): 5,727 s on 32 vCPUs (AMD EPYC 9755).", "PBEsol search for the perfect crystal's volume, in the DFT code (4 atoms): 4 s on 8 vCPUs (AMD EPYC).", "PBEsol single points on r²SCAN's structures, in the DFT code, 3 runs (288 atoms): 243 to 620 s each on 16 vCPUs (AMD EPYC 9755, Intel Xeon 6975P-C)."]}